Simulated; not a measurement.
{"formula": "Ta3RhBe8", "space_group": "P3m1", "property": "plasma frequency and Fermi velocity", "method": {"name": "r²SCAN", "program": "The DFT code and BoltzTraP2 26.3.1", "known_error": "In our tests on 28 metals, its plasma frequencies missed the measured ones by 13% in the median and were mostly too high, most of all in the magnets Fe and FeSn, at 1.7 and 2.6 times the measured."}, "notes": ["BoltzTraP2 interpolated the bands from 202 irreducible k-points. The sums over the Fermi surface are at 300 K, without spin–orbit coupling. The plasma frequency is Drude's, unscreened. All electrons are taken to have one mean free path λ, which isn't calculated. Correlations that make electrons heavier are left out."], "values": {"plasma_frequency_eV": 2.31, "rms_fermi_velocity_1e5_m_per_s": 2.53, "resistivity_times_mean_free_path_1e-16_ohm_m2": 25.6, "lowest_plasma_frequency_eV": 2.13, "highest_plasma_frequency_eV": 2.65, "resistivity_times_mean_free_path_along_best_axis_1e-16_ohm_m2": 20.6, "resistivity_times_mean_free_path_along_worst_axis_1e-16_ohm_m2": 29.1}, "structure": {"cell": {"a": 4.516, "c": 7.402}, "sites": [["Ta", "1a", 0, 0, 0], ["Ta", "1a", 0, 0, 0.3743], ["Ta", "1b", "1/3", "2/3", 0.5135], ["Rh", "1b", "1/3", "2/3", 0.8752], ["Be", "1c", "2/3", "1/3", 0.4495], ["Be", "1c", "2/3", "1/3", 0.9416], ["Be", "3d", 0.498, 0.502, 0.1919], ["Be", "3d", 0.8364, 0.1636, 0.6923]], "relaxed_in": "r²SCAN", "starting_structure": "a guess, made by putting other elements into another crystal's structure, and relaxing or resizing it with learned potentials"}, "ground_state": {"method": "r²SCAN", "program": "dft", "energy_above_hull_meV_per_atom": 0, "magnetic_order": "none"}, "notes_on_the_results": {"notes": ["The plasma frequency is 2.13 eV in the ab plane and 2.65 along c, with a root mean square of 2.31. On their own k-mesh, these sums have 0.35 states per eV and atom at the Fermi level.", "The resistivity times λ is 29.1 × 10⁻¹⁶ Ω m² in the ab plane and 20.6 along c, with a harmonic mean of 25.6."]}, "run_times": {"this_property": ["r²SCAN single point with band energies (12 atoms, 450 k-points, bands at 80 k-points): 30 s on 4 vCPUs (Intel Xeon).", "r²SCAN single point with band energies, 2 runs (12 atoms, 450 k-points): 6 s (bands at 202 k-points) and 20 s (bands at 320 k-points) on 16 vCPUs.", "BoltzTraP2, band interpolation and Boltzmann transport, 2 runs (12 atoms, 4 bands): 5 s (80 irreducible k-points) and 5 s (202 irreducible k-points) on 4 vCPUs (Intel Xeon).", "Together these used 9.6 vCPU-minutes."]}}